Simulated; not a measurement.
{"formula": "Cm2PN4", "space_group": "Pnma", "property": "Bader charges", "method": {"name": "r²SCAN, with Bader's analysis of the density", "program": "our DFT code", "known_error": "In our tests on over 100 crystals, our DFT code's and VASP's mean charges of an element differed by 0.01 e in the median, and by about 0.3 e at most, in perchlorates, where our DFT code's match a calculation with all the electrons."}, "notes": ["Sites are numbered by element in the order of the structure's list, and are given only where an element's atoms differ by 0.05 e or more.", "A Bader charge is not an oxidation state: in a salt it's usually smaller, and in an alloy it also counts how the atoms share the space.", "Our own script averages the atoms' charges, and gives any maximum of the density on a bond between two like atoms of a non-metal or metalloid to those atoms.", "Electrons between the atoms, as in an electride, count as an atom's unless the density has a maximum there.", "The values leave out spin–orbit coupling.", "The remaining notes are on the crystal's structure and ground state.", "Nearly all the compounds of Cm from which the hull is built are copies of like elements' compounds, so a missing competing phase is likelier than usual.", "r²SCAN can choose the wrong magnetic order in a metal."], "structure": {"cell": {"a": 6.857, "b": 5.454, "c": 9.572}, "sites": [["Cm", "4c", -0.003, 0.25, 0.1961], ["Cm", "4c", 0.1541, 0.25, 0.5713], ["P", "4c", 0.2201, 0.25, 0.9206], ["N", "4c", 0.313, 0.25, 0.0795], ["N", "4c", 0.4845, 0.25, 0.5779], ["N", "8d", 0.1929, 0.5044, 0.3488]], "relaxed_in": "r²SCAN", "starting_structure": "a guess, made by putting other elements into another crystal's structure, with its cell estimated from like compounds, by learned potentials and a fit to DFT's volumes"}, "values": {"mean_charges_e": {"Cm": 1.99, "P": 3.57, "N": -1.89}, "charges_of_unlike_sites_e": {"Cm1": 2.03, "Cm2": 1.95}, "mean_basin_volumes_Å3": {"Cm": 16.6, "P": 3.2, "N": 13.2}}, "ground_state": {"method": "r²SCAN", "program": "our DFT code", "energy_above_hull_meV_per_atom": 0, "magnetic_order": "ferromagnetic"}, "notes_on_the_results": {"notes": ["The remaining notes are on the crystal's structure and ground state.", "The ground state's Fermi level lies about 0.8 eV below a gap of about 1.7 eV, with 4 holes between them for every 28 atoms."]}, "run_times": {"this_property": ["Our DFT code, r²SCAN single point with Bader charges (28 atoms, 240 k-points, spin-polarised): 2.4 min on 16 vCPUs (Intel Xeon)."]}}